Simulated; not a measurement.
{"formula": "K2CdBr4", "space_group": "P2_1", "property": "Bader charges", "method": {"name": "r²SCAN+rVV10, with Bader's analysis of the density", "program": "our DFT code", "known_error": "In our tests on over 100 crystals, our DFT code's and VASP's mean charges of an element differed by 0.01 e in the median, and by about 0.3 e at most, in perchlorates, where our DFT code's match a calculation with all the electrons."}, "notes": ["A Bader charge is not an oxidation state: in a salt it's usually smaller, and in an alloy it also counts how the atoms share the space.", "Our own script averages the atoms' charges, and gives any maximum of the density on a bond between two like atoms of a non-metal or metalloid to those atoms.", "The remaining notes are on the crystal's structure and ground state.", "The gap of a halide in r²SCAN+rVV10 is typically 25 to 35% too narrow, by our tests."], "caution": "The crystal's structure or ground state is in some doubt; see the notes after the results.", "structure": {"cell": {"a": 7.555, "b": 7.569, "c": 8.744, "beta": 107.83}, "sites": [["K", "2a", 0.2184, 0, 0.0592], ["K", "2a", 0.2469, 0.9916, 0.56], ["Cd", "2a", 0.2421, 0.5283, 0.808], ["Br", "2a", 0.0225, 0.2721, 0.2624], ["Br", "2a", 0.0203, 0.2583, 0.7522], ["Br", "2a", 0.4335, 0.5769, 0.6117], ["Br", "2a", 0.4442, 0.605, 0.0991]], "relaxed_in": "r²SCAN+rVV10", "starting_structure": "a guess, made by putting other elements into another crystal's structure, and relaxing or resizing it with learned potentials"}, "values": {"mean_charges_e": {"K": 0.85, "Cd": 0.99, "Br": -0.67}, "mean_basin_volumes_Å3": {"K": 21.9, "Cd": 20.5, "Br": 43.2}}, "ground_state": {"method": "r²SCAN+rVV10", "program": "our DFT code", "energy_above_hull_meV_per_atom": 39, "magnetic_order": "none"}, "notes_on_the_results": {"notes": ["The remaining notes are on the crystal's structure and ground state.", "Learned potentials relaxed some other structures of this formula and put them higher, and DFT didn't calculate them, so one may still be lower."]}, "run_times": {"this_property": ["Our DFT code, r²SCAN+rVV10 single point with Bader charges (14 atoms, 90 k-points): 19 s on 16 vCPUs (Intel Xeon)."]}}